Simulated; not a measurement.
{"what": "One Cl atom of 25 eV hits a free monolayer of h-BN, along the normal, as an ion from a plasma would", "aimed_at": "point 1 of an evenly scattered sequence", "series": "Other records change one of the energy, the projectile, the angle, the aim and the surface.", "method": "Born–Oppenheimer dynamics on r²SCAN forces from plane-wave PAW DFT in VASP, at a cutoff of 400 eV, with the PAW files B_GW, N_GW_new and Cl_h, the Γ point, Gaussian smearing of 0.08 eV and no dipole correction. Our script moved the atoms by velocity Verlet, with a varying time step. The slab was relaxed in r²SCAN, to forces of 0.01 eV/Å, and starts at rest, with no thermal or zero-point motion. The Cl arrives as a neutral atom with 25 eV far from the surface, and stands for an ion that has been neutralised on its way in. It starts spin-polarised, and the total spin is free to change. Atoms over 8.1 Å to the side of the first contact have a weak friction, which takes up what would have spread sideways, unless the projectile has touched them or they're off their sites. Spin-polarised states are tried as atoms come loose. They're also tried every 70 steps while a bond is broken. From 271 fs on, up to 32 more trials come every four steps while a recoil of B, C, N, O, S, Se, Mo or W that has been torn from its bonds has no moment, or has come back with a high spin (when a lower one is tried), and up to 20 of them every ten steps while a bond is broken and there's no spin. A torn recoil counts as loose. If a trial's state is lower, and the atom or group that gains the moment is loose, that gets the difference back as motion, having been pulled back by too high a state. Otherwise the difference is lost. Whatever comes clear of the slab is taken out of the cell, and its energy is corrected for the rest of its way by calculating it and the slab apart. The run ends 60 fs after the last atom had 1 eV or was on its way out, or at a limit of time or steps. It goes on for up to 510 fs after the hardest collision while a halogen, or a projectile heavier than He, is driven in and most of the energy is potential, since it may then rebound. If a bond has changed, or the slab has gained or lost an atom, it's then relaxed with its back held, which is a sudden quench. In the energy's account and the table of steps, what can't get away counts as it was when taken out.", "surface": "The sheet has the bulk crystal's lattice, and hangs free. The cell is B₇₅N₇₅, over 406 Å², and 0.0 Å thick.", "known_errors": "This is one trajectory, and no yield or mean. The first collision changes smoothly with the aim and the energy, but what leaves and what damage stays can change wholly with a shift of a few tenths of an Å, as a real surface's vibrations would bring. The surface is undamaged, where one under a plasma is soon disordered. The electrons stay in their ground state, so an ion's neutralisation energy and any heating of the electrons are left out. Along the part of its path that lies no more than 1 Å outside the slab, Lindhard and Scharff's formula puts the projectile's loss to them at 0.4 eV (2% of its energy), which is only a rough guide for so slow an atom, and ignores the slab's gap, which should lessen it. The usual cells' sizes and frictions were tested with the learned potential NEP89 and a ZBL repulsion, on 780 impacts of Ar at 25 to 75 eV on 13 surfaces, against cells of about 800 to 1,500 atoms, which for the amorphous ones were wider but no deeper. The projectile's fate was the same in 97%, and the energy that it kept differed by a mean 0.4% of the impact's. Where either cell lost an atom off its top, both lost as many in about 70%. The counts of broken bonds differed by 28% of their mean. The sheet has no substrate, which would stiffen it, and could catch or send back what passes through. This sort of impact hasn't been checked against measurements.", "doubts": ["Some of these results are doubtful; see the notes after them."], "depths": "Depths count down from the host's top, which is the highest atom of its own elements in the slab at rest, outside any loose molecule, and are negative above that. Bonds are judged by distance.", "first_atoms_near_the_line_of_flight_in_r²SCAN": [{"atom": "B", "depth_Å": 0.0, "off_the_line_by_Å": 0.71, "bonded_to": "3 N", "its_shortest_bond_Å": 1.44, "Bader_charge_e": 2.21}, {"atom": "N", "depth_Å": 0.0, "off_the_line_by_Å": 0.73, "bonded_to": "3 B", "its_shortest_bond_Å": 1.44, "Bader_charge_e": -2.22}, {"atom": "N", "depth_Å": 0.0, "off_the_line_by_Å": 1.88, "bonded_to": "3 B", "its_shortest_bond_Å": 1.44, "Bader_charge_e": -2.22}, {"atom": "B", "depth_Å": 0.0, "off_the_line_by_Å": 1.89, "bonded_to": "3 N", "its_shortest_bond_Å": 1.44, "Bader_charge_e": 2.22}], "outcome_in_r²SCAN": "The Cl is reflected, but lacks 0.14 eV along the normal to get away, and so would fall back, which wasn't followed. Nothing else leaves within 375 fs. No bond is left broken or new.", "the_trajectory_in_r²SCAN": {"fs": 375, "steps": 217, "the_projectile's_greatest_depth_Å": -0.18, "its_closest_approaches_Å": {"B": 1.38, "N": 1.53}, "what_came_clear": [{"what": "Cl", "through": "the top", "clear_after_fs": 315, "lacks_along_the_normal_to_get_away_eV": 0.14, "kinetic_energy_sideways_eV": 0.05, "cost_of_the_rest_of_its_way_when_taken_out_eV": 0.24}], "greatest_kinetic_energy_of_one_of_the_slab's_atoms_eV": {"B": {"in_the_trajectory": 4.71, "from_a_head-on_collision_of_two_free_atoms": 17.91}, "N": {"in_the_trajectory": 8.45, "from_a_head-on_collision_of_two_free_atoms": 20.3}}, "where_the_energy_is_at_the_end_eV": {"the_motion_of_all_that_left": 0.14, "the_motion_of_all_that_stayed": 9.0, "potential_energy": 7.23, "taken_up_by_friction": 8.69, "lost_by_the_total's_error": -0.06}, "some_steps": {"columns": ["fs", "the projectile's depth, Å", "its kinetic energy, eV", "its nearest atom, Å", "the slab's kinetic energy, eV", "the potential energy, eV"], "rows": [[0.8, -3.41, 25.27, "B 3.48", 0.0, -0.27], [6.1, -2.78, 25.37, "B 2.87", 0.01, -0.39], [11.5, -2.15, 24.94, "B 2.26", 0.05, -0.02], [16.9, -1.54, 20.46, "B 1.68", 0.38, 4.11], [22.0, -1.08, 8.75, "B 1.38", 4.45, 11.79], [25.2, -0.9, 3.6, "B 1.49", 10.67, 10.65], [52.8, -0.46, 0.83, "B 2.04", 8.03, 16.05], [93.8, -0.18, 0.11, "N 2.24", 11.26, 13.36], [129.8, -0.72, 1.15, "B 2.12", 9.72, 13.64], [161.0, -1.31, 0.44, "B 2.73", 12.6, 11.15], [241.3, -2.23, 0.26, "N 3.25", 10.89, 10.43], [283.2, -2.61, 0.18, "B 3.46", 10.06, 9.43], [323.4, null, null, null, 10.61, 7.39], [364.9, null, null, null, 9.33, 7.2]]}}, "the_hardest_collision": {"about": "The step with the greatest force on the projectile, before anything had left. Its potential energy counts from the slab at rest and the projectile far away, and is a single point in each method on r²SCAN's structures.", "fs": 22.0, "depth_Å": -1.08, "nearest_atom": "B", "distance_Å": 1.38, "r²SCAN_force_eV_per_Å": 35.5, "the_projectile's_kinetic_energy_eV": 8.75, "potential_energy_eV": {"r²SCAN": 11.79, "r²SCAN+rVV10": 11.64, "PBEsol": 10.91, "RPBE": 12.23}, "the_methods'_spread": "1.32 eV, which is 5% of the impact's energy"}, "starting_structure": {"about": "36 atoms at and beneath the first contact, relaxed in r²SCAN. All places are in Cartesian Å, with x and y from the aim, and z from the host's top. The line of flight crosses x = y = 0 at z = 2.00.", "cell": [[18.754, -10.828, 0.0], [0.0, 21.655, 0.0], [0.0, 0.0, 14.0]], "r²SCAN_gap_on_these_k-points_eV": 5.44, "atoms": ["B 0.60 0.39 0.00", "N -0.65 -0.33 0.00", "N 1.85 -0.33 0.00", "B -0.65 -1.77 0.00", "N 0.60 1.84 0.00", "B -1.90 0.39 0.00", "B 1.85 -1.77 0.00", "N 0.60 -2.50 0.00", "B -0.65 2.56 0.00", "N -1.90 1.84 0.00", "B 3.10 0.39 0.00", "N -1.90 -2.50 0.00", "B 1.85 2.56 0.00", "N -3.15 -0.33 0.00", "N 3.10 1.84 0.00", "B -3.15 -1.77 0.00", "N 3.10 -2.50 0.00", "B 0.60 -3.94 0.00", "N -0.65 4.00 0.00", "B -3.15 2.56 0.00", "N 4.35 -0.33 0.00", "B -1.90 -3.94 0.00", "N 1.85 4.00 0.00", "B -4.40 0.39 0.00", "B 4.35 -1.77 0.00", "N -0.65 -4.66 0.00", "B 0.60 4.72 0.00", "N -4.40 1.84 0.00", "B 3.10 -3.94 0.00", "N 1.85 -4.66 0.00", "B 4.35 2.56 0.00", "N -4.40 -2.50 0.00", "B -1.90 4.72 0.00", "N -3.15 4.00 0.00", "B 5.60 0.39 0.00", "N -3.15 -4.66 0.00"]}, "notes_on_the_results": {"doubts": ["The Cl that was too slow to get away was taken out all the same, so the slab afterwards lacks it."]}, "run_times": ["r²SCAN relaxation in VASP (150 atoms): 1,069 s on 32 vCPUs (AMD EPYC).", "single points of a free atom or molecule in VASP, in several spin states (r²SCAN) (1 atoms): 28 s on 16 vCPUs (AMD EPYC).", "a leg of a r²SCAN trajectory in VASP, 10 runs (151 atoms): 4,867 to 8,782 s each on 32 vCPUs (AMD EPYC, Intel Xeon).", "single points in VASP (r²SCAN, r²SCAN+rVV10, PBEsol, RPBE), 2 runs (150 to 151 atoms): 364 to 995 s each on 32 vCPUs (AMD EPYC, Intel Xeon).", "single points of a free atom or molecule in VASP, in several spin states (r²SCAN, r²SCAN+rVV10, PBEsol, RPBE) (1 atoms): 68 s on 16 vCPUs (AMD EPYC).", "r²SCAN single point in VASP, with Bader's charges by critic2 (150 atoms): 297 s on 32 vCPUs (Intel Xeon)."]}